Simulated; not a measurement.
{"reaction": "MoCl5 + HCOOH → Mo(HCOO)Cl4 + HCl", "what": "Protolysis in the gas: the HCOO of HCOOH takes the place of Cl on Mo, and that leaves with its H.", "abbreviations": {"HCOO": "formate"}, "about": "One reaction of two uncharged molecules in the gas. The first is a precursor for atomic layer or chemical vapour deposition, a fragment of one or the product of its earlier exchanges, and the other a co-reactant, etchant, by-product or radical that it may meet. Such reactions run where doses overlap, and are only analogues of those on a surface. The reaction was listed by rule, so the same pair may react faster in another way, and its molecules may never have been made. Each is taken as a monomer, though some, such as BH3 and many of Al's, dimerise. Formulas show which atoms are joined, and no multiple bonds.", "method": {"program": "PySCF 2.15.1, in Gaussian basis sets with density fitting. Elements beyond Kr have scalar-relativistic core potentials, and lighter ones no relativity.", "search": "The learned potential OrbMol-v2 searched each molecule's shapes, conformers and spins. It sought the path from random guesses with the bonds half made, and by drawing the free molecules together, and followed each saddle down on both sides. Isomers of one complex are taken to interconvert freely.", "structures": "The lowest few forms of each molecule and the lowest path's saddles were relaxed in ωB97X-D3(BJ), in def2-TZVP with def2-SVP on C and H. So were that path's intermediates, and the reactants' complex and the deepest one where the potential binds them by over 34 kJ/mol, in one whole spin. That functional also gave the harmonic vibrations (by finite differences), the dipoles, the Mayer bond orders and the Hirshfeld charges, whose free atoms are spherical, spin-restricted Hartree–Fock ones. A structure that is marked as repeated is ωB97X-V's instead, as are its vibrations.", "energies": "Single points on those structures in def2-TZVPD, with no counterpoise correction. ωB97M-V is the main method, and each molecule has the spin that is lowest in it. Open shells are unrestricted, and so is a singlet saddle, pair's complex or molecule with a partly filled d shell, where ωB97X-D3(BJ) finds that lower. Those states were tested for stability only in that functional, from which the others start. The d⁰ molecules of Cr, Ru and Os were tested too, unless a doubt says otherwise, but are taken as open shells only where all four functionals prefer that by 8 kJ/mol or more, since exact exchange favours it. Other singlet molecules are restricted and untested. r²SCAN has no exact exchange, and usually puts barriers too low. Spin–orbit coupling is left out, but for the levels of free O, OH and halogen atoms, which are from separate first-order PBE0 runs in our DFT code.", "CCSD(T)": "On restricted Hartree–Fock orbitals with a frozen core, in def2-TZVPP, plus MP2's change on going to def2-QZVPP. It isn't extrapolated to a complete basis. Transition metals' outer s and p shells, and the d shells of Ga to Br and In to I, are correlated in these valence bases with no counterpoise correction, which overbinds their saddles and complexes (by up to 26 kJ/mol, or 39%, in a few tests in MP2).", "thermal_terms": "Ideal gases at 1 bar, of rigid rotors with unscaled harmonic vibrations, each in one conformer. The entropy of modes under about 100 cm⁻¹ is damped by Grimme's formula. All the methods share these terms.", "rates": "Transition-state theory from the free reactants over each saddle, with Eckart's tunnelling. That is in series with their meeting, as hard spheres 5 Å across, and with the products' parting, by detailed balance with such a meeting (or for a single product, with its falling apart at kT/h). They're forward rates, in the limit of high pressure, with any complex in a steady state. An error of 10 kJ/mol changes one eightfold at 300 °C. The shared entropies' error can be tenfold too, and isn't in the spread."}, "known_errors": ["Against measurements on small molecules, ωB97M-V missed three of our five marks. Its reaction enthalpies are off by 7 kJ/mol on average (8%) in 27 cases with no transition metal, which passed, and by 20 (24%) in 14 with one, which missed. Its 16 rates of abstraction are off threefold on average, which passed. Its 12 other rates are off twentyfold, and their changes between like cases by 106%, which missed. The worst are its only two of transition metals: Ti(NMe2)4 with NH3 is ten million times too slow, for no known reason, and Fe(CO)4 with H2, which changes spin, 20,000 times too fast. Its 20 activation energies are off by 7 kJ/mol (42%), which missed. In that order CCSD(T), which lacks that Ti case, is off by 6%, 16%, elevenfold, eightfold and 21%. Four more cases have no calculated rate. Nearly all the rates are of silanes and germanes, and none is of Mo, W, Ru, Rh or Ir, nor of an exchange between centres, a silylation, an addition to an oxo or a transfer of O.", "In 47 random cases with a rate, most of them small, a separate search from other random starts gave one over ten times higher in 1 (2%), by 300,000 times, and over ten times lower in 2.", "DFT refines only the potential's lowest saddle for a stage, unless that fails. "], "molecules": {"MoCl5": {"spin": "doublet", "reacting_bonds": ["Mo–Cl 2.28 Å, order 1.13"], "charges_e": ["Mo +0.65"], "dipole_D": 1.23, "symmetry_number": 2}, "HCOOH": {"spin": "singlet", "reacting_bonds": ["H–O 0.97 Å, order 0.95"], "dipole_D": 1.52, "symmetry_number": 1}, "Mo(HCOO)Cl4": {"repeated": "So it was repeated in ωB97X-V, which gave any structure and vibrations here. ", "spin": "doublet", "reacting_bonds": ["Mo–O 2.08 Å, order 0.65; summed over that group's 2 donor atoms, 1.16"], "charges_e": ["Mo +0.71"], "dipole_D": 1.85, "symmetry_number": 1}, "HCl": {"spin": "singlet", "reacting_bonds": ["H–Cl 1.28 Å, order 0.99"], "dipole_D": 1.26, "symmetry_number": 1}}, "reaction_enthalpy_at_298_K_kJ_mol": {"ωB97M-V": -14.9, "PW6B95-D3(BJ)": -5.1, "PBE0-D3(BJ)": 0.2, "r²SCAN-D4": -16.3, "CCSD(T)": -16.9, "range": "17.1 kJ/mol, 160% of their mean size", "signs": "too near zero to tell"}, "of_which_zero_point_kJ_mol": -10.4, "reaction_entropy_at_298_K_J_mol_K": -29.0, "ωB97M-V_reaction_free_energy_at_1_bar_kJ_mol": {"100 °C": -4.2, "200 °C": -1.7, "300 °C": 0.6, "400 °C": 2.7}, "paths": [{"whole_spin": "doublet", "tries": 64, "path": "The lowest found. A lower one may exist.", "stages": [{"no_barrier": "On the potential the free products can fall together into the reactants' complex with no barrier. ωB97X-D3(BJ) single points at 17 places on that approach, from +1 to -103 kJ/mol over those molecules in their lowest spins, show none over 4 kJ/mol, though one between two of them wouldn't show, and that functional and basis tend to bind more than ωB97M-V does."}], "lowest_complexes_found": [{"what": "the reactants' complex", "enthalpy_over_the_free_reactants_at_298_K_kJ_mol": {"ωB97M-V": -70.9, "PW6B95-D3(BJ)": -66.9, "PBE0-D3(BJ)": -69.9, "r²SCAN-D4": -74.7, "range": "7.8 kJ/mol, 11% of their mean size", "signs": "agree"}, "entropy_at_298_K_J_mol_K": -167.4, "parting": ["Mo–Cl 2.40 Å, order 0.87", "H–O 1.00 Å, order 0.85"], "forming": ["Mo–O 2.24 Å, order 0.31", "H–Cl 2.01 Å, order 0.18"], "charge_on_the_first_reactants_atoms_e": -0.12, "spin_on_them": 0.98}]}], "rates": {"no_saddle": "The methods enter only by the reaction's free energy, so their agreement says nothing of the rate's error.", "°C": [100, 200, 300, 400], "log10_rate_constant_cm3_per_molecule_and_s": {"ωB97M-V": [-9.5, -9.6, -9.7, -9.7], "PW6B95-D3(BJ)": [-10.3, -10.3, -10.3, -10.3], "PBE0-D3(BJ)": [-10.9, -10.8, -10.8, -10.7], "r²SCAN-D4": [-9.5, -9.6, -9.6, -9.7], "CCSD(T)": [-9.5, -9.5, -9.6, -9.6], "range": [1.4, 1.3, 1.2, 1.1]}, "ωB97M-V_log10_chance_per_collision": [-0.1, -0.2, -0.3, -0.4], "ωB97M-V_limited_at_300_°C_by": "the products' parting, so this is only a ceiling, and the need to line up can make the real rate far lower"}, "run_times": ["search over shapes, conformers and spins, with the learned potential OrbMol-v2, 4 runs (2 to 9 atoms): 10 to 33 s each on 4 vCPUs (AMD EPYC, Intel Xeon).", "ωB97X-D3(BJ) relaxations and vibrations, and single points in four functionals, in PySCF (6 atoms): 1,621 s on 16 vCPUs (AMD EPYC).", "ωB97X-D3(BJ) relaxations and vibrations, and single points in four functionals, in PySCF, 2 runs (2 to 5 atoms): 8 to 63 s each on 4 vCPUs (AMD EPYC).", "ωB97X-D3(BJ) relaxations and vibrations, and single points in four functionals, in PySCF (9 atoms): 2,892 s on 8 vCPUs (AMD EPYC).", "search for a reaction's path, with the learned potential OrbMol-v2 (11 atoms): 128 s on 16 vCPUs (Intel Xeon).", "ωB97X-D3(BJ) single points along a path, in PySCF (11 atoms): 1,785 s on 16 vCPUs (AMD EPYC).", "ωB97X-D3(BJ) relaxation of a complex, its vibrations, and single points in four functionals, in PySCF (11 atoms): 2,063 s on 16 vCPUs (AMD EPYC).", "CCSD(T) in a triple-zeta basis, and MP2 in that and a quadruple-zeta one, in PySCF (6 atoms): 2,445 s on 16 vCPUs (AMD EPYC).", "CCSD(T) in a triple-zeta basis, and MP2 in that and a quadruple-zeta one, in PySCF, 2 runs (2 to 5 atoms): 4 to 26 s each on 4 vCPUs (AMD EPYC).", "ωB97X-V relaxations and vibrations, and single points in four functionals, in PySCF (9 atoms): 1,031 s on 32 vCPUs (AMD EPYC).", "CCSD(T) in a triple-zeta basis, and MP2 in that and a quadruple-zeta one, in PySCF (9 atoms): 8,219 s on 32 vCPUs (AMD EPYC)."]}